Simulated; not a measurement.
{"formula": "MgH4S2I2", "space_group": "Cmm2", "property": "phonon spectrum", "method": {"name": "harmonic phonons by finite displacements in r²SCAN+rVV10", "program": "The DFT code for the forces and phonopy 4.13 for the interpolation, with our own scripts for the force constants and sums", "known_error": "In our tests of r²SCAN on insulators without moments, the highest optical frequency at Γ, without any longitudinal shift, was typically 1.3% from the measured one (91 crystals) and the entropy at 298 K 1.2% (62), with nine in ten within about 6 and 4%, but one soft polar mode was 30% too low."}, "notes": ["The force constants are from frozen waves at 9 distinct wavevectors, on a superlattice that is at least 13 Å across.", "The LO–TO splitting is from Born charges and ε∞ found by perturbation theory with r²SCAN.", "The optical frequencies at Γ are without the shift of the longitudinal modes.", "The sums over the modes are given whether or not the crystal survives to each temperature, and leave out anharmonicity and thermal expansion.", "An instability between the calculated wavevectors could be missed, as could a weak one to a uniform strain.", "The Debye temperature is that of a Debye spectrum with the same mean frequency, and can lie far from the usual one, which rests on the sound waves.", "The dispersion's lines are in the reciprocal axes of the conventional cell, and run from Γ up to the wave that doubles the primitive cell. A point with * is interpolated, which is least sure for the lowest branches, and can make a real mode imaginary. At ζ = 0 the longitudinal modes have their shift for that direction.", "Wavevectors q are in the reciprocal axes of the conventional cell.", "The values leave out spin–orbit coupling.", "The remaining notes are on the crystal's structure and ground state.", "The gap in r²SCAN+rVV10 is typically 20 to 30% too narrow, by our tests.", "With spin–orbit coupling a gap in r²SCAN+rVV10 is usually too narrow, so it needn't be nearer the real one than the gap without."], "structure": {"cell": {"a": 9.049, "b": 10.057, "c": 4.113}, "sites": [["Mg", "2a", 0, 0, 0], ["H", "8f", 0.1732, 0.4024, 0.1466], ["S", "4d", 0.2891, 0, 0.9356], ["I", "4e", 0, 0.2041, 0.4909]], "relaxed_in": "r²SCAN+rVV10", "starting_structure": "a guess, made by putting other elements into another crystal's structure, and relaxing or resizing it with learned potentials"}, "values": {"has_imaginary_modes": false, "highest_frequency_cm-1": 2580, "optical_frequencies_at_gamma_cm-1": [35, 60, 79, 91, 97, 101, 110, 112, 168, 184, 193, 200, 213, 274, 434, 462, 464, 548, 1174, 1184, 2559, 2562, 2564, 2569], "highest_longitudinal_frequency_at_gamma_cm-1": 2580, "frequencies_at_zone_boundary_cm-1": {"q = (1/2, 1/2, 0)": [26, 26, 42, 47, 59, 83, 88, 90, 103, 112, 113, 156, 181, 199, 208, 226, 284, 439, 454, 500, 502, 1177, 1181, 2560, 2564, 2564, 2574], "q = (1, 0, 0)": [36, 43, 43, 45, 65, 78, 88, 96, 100, 101, 104, 166, 185, 197, 202, 252, 272, 432, 454, 456, 485, 1178, 1181, 2560, 2563, 2567, 2571], "q = (1, 0, 1/2)": [41, 41, 60, 63, 75, 81, 95, 98, 113, 113, 120, 173, 176, 214, 218, 232, 271, 405, 470, 472, 495, 1166, 1171, 2559, 2564, 2567, 2571], "q = (0, 0, 1/2)": [43, 57, 71, 74, 78, 83, 100, 102, 104, 106, 108, 171, 180, 223, 223, 235, 268, 399, 436, 464, 479, 1163, 1173, 2559, 2564, 2567, 2567], "q = (1/2, 1/2, 1/2)": [44, 48, 67, 72, 75, 91, 96, 106, 106, 107, 115, 158, 178, 216, 222, 232, 276, 421, 437, 469, 487, 1168, 1168, 2559, 2564, 2566, 2571]}, "dispersion_cm-1": {"(ζ, 0, 0)": {"ζ = 0": [0, 0, 0, 35, 60, 79, 91, 97, 110, 111, 112, 168, 184, 193, 200, 213, 289, 445, 462, 464, 548, 1175, 1184, 2562, 2564, 2564, 2569], "ζ = 1/2*": [24, 28, 40, 41, 63, 83, 87, 96, 104, 109, 116, 156, 182, 193, 199, 226, 287, 446, 461, 479, 511, 1176, 1183, 2560, 2562, 2568, 2569], "ζ = 1": [36, 43, 43, 45, 65, 78, 88, 96, 100, 101, 104, 166, 185, 197, 202, 252, 272, 432, 454, 456, 485, 1178, 1181, 2560, 2563, 2567, 2571]}, "(0, ζ, 0)": {"ζ = 0": [0, 0, 0, 35, 62, 79, 91, 97, 101, 112, 112, 168, 184, 200, 208, 251, 274, 434, 462, 464, 549, 1174, 1184, 2559, 2562, 2564, 2580], "ζ = 1/2*": [23, 27, 38, 42, 60, 79, 88, 93, 97, 106, 113, 166, 183, 199, 207, 252, 271, 428, 452, 464, 524, 1177, 1181, 2558, 2563, 2565, 2577], "ζ = 1": [36, 43, 43, 45, 65, 78, 88, 96, 100, 101, 104, 166, 185, 197, 202, 252, 272, 432, 454, 456, 485, 1178, 1181, 2560, 2563, 2567, 2571]}, "(0, 0, ζ)": {"ζ = 0": [0, 0, 0, 35, 60, 79, 91, 98, 101, 110, 112, 173, 193, 200, 213, 230, 274, 434, 464, 465, 548, 1174, 1184, 2559, 2564, 2566, 2569], "ζ = 1/4": [26, 38, 46, 64, 79, 86, 91, 98, 105, 106, 109, 172, 190, 211, 213, 232, 271, 415, 450, 464, 506, 1168, 1178, 2559, 2564, 2567, 2568], "ζ = 1/2": [43, 57, 71, 74, 78, 83, 100, 102, 104, 106, 108, 171, 180, 223, 223, 235, 268, 399, 436, 464, 479, 1163, 1173, 2559, 2564, 2567, 2567]}}, "density_of_states": {"bin_width_cm-1": 200, "percent_of_modes": [49, 14, 15, 0, 0, 7, 0, 0, 0, 0, 0, 0, 15]}, "mean_frequency_cm-1": 614, "mean_frequency_by_element_cm-1": {"Mg": 207, "H": 1203, "S": 185, "I": 69}, "debye_temperature_of_the_mean_frequency_K": 1178, "widest_gap_cm-1": 1374, "branch_groups": [{"branches": 11, "range_cm-1": [0, 120], "kinetic_energy_percent": {"I": 52, "S": 39}}, {"branches": 5, "range_cm-1": [156, 252], "kinetic_energy_percent": {"H": 39, "Mg": 35, "S": 21}}, {"branches": 1, "range_cm-1": [268, 290], "kinetic_energy_percent": {"Mg": 72, "S": 26}}, {"branches": 4, "range_cm-1": [399, 549], "kinetic_energy_percent": {"H": 94}}, {"branches": 2, "range_cm-1": [1163, 1184], "kinetic_energy_percent": {"H": 97}}, {"branches": 4, "range_cm-1": [2558, 2580], "kinetic_energy_percent": {"H": 97}}], "zero_point_energy_meV_per_atom": 114.2, "vibrational_free_energy_meV_per_atom": {"50 K": 113, "100 K": 109, "200 K": 91, "298 K": 66, "600 K": -45, "1000 K": -241}, "vibrational_entropy_J_per_K_mol_atoms": {"50 K": 4.9, "100 K": 11.7, "200 K": 21.4, "298 K": 28.2, "600 K": 41.5, "1000 K": 52.3}, "isochoric_heat_capacity_J_per_K_mol_atoms": {"50 K": 7.3, "100 K": 12.0, "200 K": 16.1, "298 K": 17.8, "600 K": 20.2, "1000 K": 22.0}, "isochoric_specific_heat_at_298_K_J_per_g_K": 0.463, "mean_on_site_force_constant_N_per_m": {"Mg": 70, "H": 144, "S": 312, "I": 46}, "rms_displacement_along_one_axis_at_298_K_Å": {"Mg": 0.154, "H": 0.292, "S": 0.175, "I": 0.158}, "rms_displacement_along_one_axis_at_0_K_Å": {"Mg": 0.066, "H": 0.189, "S": 0.072, "I": 0.049}, "rms_displacement_by_axis_at_298_K_Å": {"Mg": {"a": 0.16, "b": 0.16, "c": 0.14}, "H": {"a": 0.268, "b": 0.291, "c": 0.313}, "S": {"a": 0.163, "b": 0.175, "c": 0.185}, "I": {"a": 0.191, "b": 0.141, "c": 0.136}}}, "ground_state": {"method": "r²SCAN+rVV10", "program": "dft", "energy_above_hull_meV_per_atom": 0, "magnetic_order": "none"}, "notes_on_the_results": {"notes": ["The zone's boundary is listed only where a wave doubles the cell. The softest mode there has 80% of its kinetic energy on I and 13% on S.", "The remaining notes are on the crystal's structure and ground state.", "The crystal's relaxation began in space group P1 with 9 atoms in the primitive cell, and ended within 0.03 Å of the higher symmetry of space group Cmm2."]}, "run_times": {"this_property": ["r²SCAN+rVV10 single point, 17 runs (9 atoms, 64 k-points): 12 to 27 s each on 4 vCPUs (Intel Xeon), summing to 5.3 min.", "r²SCAN+rVV10 single point, 82 runs: from 7 s (18 atoms, 32 k-points) to 34 s (36 atoms, 16 k-points) on 16 vCPUs, summing to 19 min.", "r²SCAN DFPT permittivity and Born charges with their ground state (9 atoms, 54 k-points, further k-points of its own for the field's response): 34 s on 16 vCPUs (Intel Xeon).", "phonopy, phonon spectrum and thermal properties from given force constants (9 atoms): 3 s on 4 vCPUs (Intel Xeon).", "phonopy, phonon density of states from given force constants (9 atoms): 2 s on 4 vCPUs (Intel Xeon).", "phonopy, phonon dispersion from given force constants (9 atoms): 2 s on 4 vCPUs (Intel Xeon).", "Together these used 5.4 vCPU-hours."]}}